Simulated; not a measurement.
{"film": "amorphous In–Zn oxide (In:Zn = 5:1)", "defect": "two H in an oxygen vacancy", "series": "Pairs of H in oxygen vacancies in amorphous In–Zn oxide (In:Zn = 5:1), from site to site", "method": "Plane-wave PAW DFT in our DFT code, at the one k-point (¼, ¼, ¼) and at the film's own fixed lattice. r²SCAN found the structures, with the middle of a smooth cutoff at 330 eV in the searches and then at 540 eV. HSE06, DD-PBE0 and HISS are single points at those structures, at 510 eV. DD-PBE0 has 1/ε∞ = 0.244 of exact exchange, by the film's calculated ε∞, and HISS is a double range-separated hybrid. An even number of electrons was relaxed without spin, and then tested for a lower magnetic state in r²SCAN, but in the hybrids only at saddles with a narrow gap. \"HSE06, relaxed\" is no single point, but has each structure converged again in HSE06. At each charge DFT relaxed starting structures about the site, and for a full shell that stayed there a learned potential proposed more. The lowest form at the site was taken, which needn't be the lowest in the cell. Where hops were searched, it then settled, step by step, into any lower minimum that it reaches with its electrons kept, either over less than 0.2 eV or, if that minimum is no hop away, by a way no higher than its lowest hop. Values are for the settled form unless they say otherwise. At charge 0 only forms with both H on metals were searched, and others may lie lower. At +2, which was searched less widely, the pair is H₂, or one H on metal with a hydroxyl near it. A hop moves an O or H by over 1.5 Å to another site, or changes what an H is bonded to. It keeps any trapped electrons at every minimum and saddle on its way, and in r²SCAN has a barrier back of at least 0.15 eV. Its barrier is r²SCAN's highest saddle over the start, with no zero-point energy or correction for images. Where it has several, those within 0.1 eV of that one were tested too, and some lower ones, as where its prefactor is large. Its rate adds the waiting time over any of them that lengthens the wait by a quarter or more in some method. An untested one may still be the slowest. A rate is along that one way, and counts no time in any minimum but the start. A hop's end may fall further. A single hop may be undone, so these aren't the activation energies of diffusion. Climbing-image nudged elastic bands (NEBs) ran towards the likeliest neighbouring minima. A saddle was sought at each hump, and any that converged was relaxed down both sides, until saddles, or NEBs with no hump, joined the two ends, or a few rounds had run. The lowest hops found are given, with each sort of end in turn. Rates are from harmonic transition-state theory with quantum modes and no thermal expansion, times Skodje and Truhlar's tunnelling factor for a parabolic barrier. A prefactor is one saddle's rate divided by exp(−barrier/kT), so it includes the zero-point energy, which the barrier leaves out. Every method's rate has r²SCAN's prefactor, in which any other mode within 15 cm⁻¹ of zero counts as 15. The modes are the whole cell's, at the lower cutoff. Structures and charges are r²SCAN's. In, Ga and Zn count as bonded to O within 2.65, 2.35 and 2.5 Å, and to H within 2.45, 2.2 and 2.25. A bond to O is broken or made if it passes that by 0.15 Å on both sides. Coordinates are in Å from the O, the vacant site, the H or the middle of two H.", "film's_making": "The film is modelled by 7 cubic, periodic and stoichiometric cells of 174 atoms, with no surface and no hydrogen of their own. A learned potential cooled each from a melt, at 30 K/ps from 1,900 to 700 K, at no pressure. Most compositions were cooled more slowly, but those like this one then tend to crystallise. 1 more of this film's cells was dropped for beginning to crystallise. r²SCAN relaxed the cells to zero pressure, though a cube keeps a shear stress of about 1 GPa, and aged them: it put a vacancy (neutral, and +2) or a proton at each O, or a hydride beside each metal atom, relaxed, undid that and relaxed again, and kept any form that was over 0.04 eV lower with no O–O or metal–metal bond. A wider search can still find lower ones. A sputtered or ALD film isn't made so, and its structure may differ.", "known_errors": "At 34 sites r²SCAN's search was repeated with twice the effort and another seed. Of their 50 lowest barriers, 37 stayed within 0.05 eV. The rest moved by a median of 24%, and three several-fold, mostly as the defect began in another form. At the full cutoff and with opposite finite differences, 12 hops' r²SCAN prefactors moved by 0.08 of a decade (root mean square; 20%), but the harmonic approximation itself wasn't tested. Converged again in cells eight times as large, in r²SCAN at the lower cutoff, 61 barriers moved by 0.10 eV (root mean square; 12% of their mean), and most where the defect rearranges the film widely. Nine more had saddles whose filled level lay over r²SCAN's conduction edge or within 0.3 eV of it, and at least four of those ionised. Even with their electrons kept at the defect, the nine fell by 25% on average (17% in HSE06 at those structures), and two by over 75%. At the same structures, 31 r²SCAN barriers differed in VASP by 0.05 eV (root mean square; 6%). Against the RPA at the same structures, 36 barriers of defects with H were on average 12% lower in r²SCAN, and 7 to 8% in HSE06 and DD-PBE0, while HISS's scattered by 12%. For 24 of bare vacancies, the root mean square difference was 5% in HSE06 and DD-PBE0, 10% in r²SCAN and 14% in HISS.", "lab_check": "We found no measured barrier or rate that is known to be this defect's, so these values are unchecked. Models of films' anneals and transistors' drift that were built on like calculations have missed their tests against measurements.", "cell": {"atoms": "In60 Zn12 O102", "side_Å": 13.24, "film's_density_g/cm³": 6.63}, "site": "cell 3, site 164 (In2Zn), an O that was chosen at random, apart from its cell's others", "charges": [{"charge": "0", "start": {"vacant_O_site_in_the_perfect_film": {"its_metals_(and_how_many_O_each_has)": "Zn at 1.93 Å (5 O), In at 2.10 Å (5 O), In at 2.14 Å (6 O)", "Bader_charge_e": -1.29, "electron's_potential_energy_over_the_mean_at_O_eV": 0.74}, "hydrogen_is": "two H on metals", "hydrogen": [{"nearest_O_Å": 2.248, "its_metals": "In at 1.77 Å (5 O), In at 2.28 Å (6 O)", "other_H_Å": 4.0, "Bader_charge_e": -0.4}, {"nearest_O_Å": 2.794, "its_metals": "Zn at 1.72 Å (4 O), In at 2.05 Å (4 O)", "other_H_Å": 4.0, "Bader_charge_e": -0.47}]}, "search": "61 relaxations at neighbouring places, 27 NEBs and 38 saddles", "ionising": "It can give electrons to the conduction band, as it becomes one H on metal and a hydroxyl. In r²SCAN the lowest such way found has its top 0.26 eV over the start. That is only an upper bound, and has no rate, since the band lies well over its true edge at this k-point. That way is lower than any hop that was found at this charge, so in r²SCAN it would probably ionise first.", "hops": [{"hop": "H moves among the metals", "saddles_on_the_way": 2, "at_the_highest": "a rearrangement on the way", "H_moves_Å": [3.36, 1.47], "film's_change": {"furthest_move": "O by 1.06 Å", "move_over_0.5_Å": "6 O, 2 In and 2 Zn", "bonds_broken": "4 Zn–O", "bonds_made": "3 In–O"}, "saddle": {"its_unstable_mode_moves_most": "O", "hydrogen": [{"nearest_O_Å": 2.709, "its_metals": "In at 1.75 Å (4 O), Zn at 1.78 Å (2 O)", "other_H_Å": 1.965, "Bader_charge_e": -0.41}, {"nearest_O_Å": 2.354, "its_metals": "Zn at 1.60 Å (2 O), In at 1.93 Å (5 O), Zn at 2.24 Å (4 O)", "other_H_Å": 1.965, "Bader_charge_e": -0.43}], "moving_O's_metals": "Zn at 1.95 Å (4 O), In at 2.06 Å (5 O), In at 2.09 Å (5 O)", "atoms_within_3.5_Å_of_the_moving_O_xyz": "O 0.00 0.00 0.00; Zn -1.13 -1.58 0.21; In 0.99 1.77 0.31; In 1.12 -0.44 -1.71; Zn -2.23 1.46 0.12; H -2.71 -0.02 0.52; O 2.67 0.79 -0.64; O 0.27 1.30 -2.59; O -2.22 -1.28 -1.41; O -0.87 2.63 0.97; O 0.43 -2.45 -1.86; O -0.02 -3.05 0.91; O -1.57 0.02 2.79; O 2.67 -0.63 1.96; O 1.52 2.13 2.30", "imaginary_wavenumber_cm⁻¹": 54}, "end": {"hydrogen_is": "two H on metals", "hydrogen": [{"nearest_O_Å": 2.692, "its_metals": "Zn at 1.70 Å (2 O), In at 1.79 Å (4 O)", "other_H_Å": 2.124, "Bader_charge_e": -0.41}, {"nearest_O_Å": 2.295, "its_metals": "Zn at 1.59 Å (2 O), In at 2.02 Å (5 O), Zn at 2.19 Å (4 O)", "other_H_Å": 2.124, "Bader_charge_e": -0.42}]}, "end_over_the_start_eV": {"r²SCAN": 0.25, "HSE06": 0.28, "DD-PBE0": 0.28, "HISS": 0.24}, "barrier_eV": {"r²SCAN": 0.41, "HSE06": 0.4, "DD-PBE0": 0.4, "HISS": 0.37}, "barrier's_range_across_methods": {"eV": 0.04, "percent_of_their_mean": 10}, "zero-point_change_eV": 0.06, "other_saddles_that_slow_it": [{"over_r²SCAN's_highest_eV": {"r²SCAN": -0.12, "HSE06": -0.04, "DD-PBE0": -0.04, "HISS": 0.05}, "imaginary_wavenumber_cm⁻¹": 84, "zero-point_change_eV": 0.0, "prefactor_THz": {"100 °C": 0.61, "250 °C": 0.65, "400 °C": 0.67}}], "rates": {"100 °C": {"prefactor_THz": 0.15, "log10_of_the_rate_per_second": {"r²SCAN": 5.6, "HSE06": 5.7, "DD-PBE0": 5.7, "HISS": 5.9}, "range_in_decades": 0.3, "H's_rate_over_D's": 0.6}, "250 °C": {"prefactor_THz": 0.23, "log10_of_the_rate_per_second": {"r²SCAN": 7.4, "HSE06": 7.4, "DD-PBE0": 7.4, "HISS": 7.5}, "range_in_decades": 0.1, "H's_rate_over_D's": 0.8}, "400 °C": {"prefactor_THz": 0.29, "log10_of_the_rate_per_second": {"r²SCAN": 8.4, "HSE06": 8.4, "DD-PBE0": 8.4, "HISS": 8.4}, "range_in_decades": 0.0, "H's_rate_over_D's": 0.8}}, "notes": ["Its rates, and H's over D's (in r²SCAN), count the other saddle given too, while the barrier and the prefactor beside them are those of r²SCAN's highest alone. A height over it is from single points at both saddles, as the search left them, with spin tested only at a narrow gap."]}, {"hop": "H moves among the metals", "saddles_on_the_way": 2, "H_moves_Å": [4.03, 1.93], "film's_change": {"furthest_move": "O by 1.31 Å", "move_over_0.5_Å": "6 O and 1 In", "bonds_broken": "3 In–O and 1 Zn–O", "bonds_made": "3 In–O"}, "saddle": {"its_unstable_mode_moves_most": "H", "hydrogen": [{"nearest_O_Å": 2.678, "its_metals": "Zn at 1.71 Å (3 O), In at 1.76 Å (4 O)", "other_H_Å": 1.838, "Bader_charge_e": -0.41}, {"nearest_O_Å": 2.472, "its_metals": "In at 1.87 Å (5 O), Zn at 2.04 Å (3 O), In at 2.28 Å (5 O)", "other_H_Å": 1.838, "Bader_charge_e": -0.45}], "atoms_within_3.5_Å_of_the_moving_H_xyz": "H 0.00 0.00 0.00; H -0.19 1.82 0.19; In -1.08 -0.91 -1.23; Zn 1.09 1.47 -0.90; In -0.17 -1.11 1.99; Zn 1.90 -1.39 -0.58; O 0.27 -2.43 0.37; O 1.70 0.16 1.87; O 0.79 -1.05 -2.16; O -2.80 -0.56 0.01; O 2.81 0.37 -0.96; O -1.42 0.41 2.69; O -1.90 0.56 -2.56; In -0.98 3.19 0.95", "imaginary_wavenumber_cm⁻¹": 197}, "end": {"hydrogen_is": "two H on metals", "hydrogen": [{"nearest_O_Å": 2.746, "its_metals": "Zn at 1.71 Å (4 O), In at 1.89 Å (4 O)", "other_H_Å": 2.124, "Bader_charge_e": -0.45}, {"nearest_O_Å": 2.45, "its_metals": "In at 1.84 Å (5 O), In at 1.85 Å (4 O)", "other_H_Å": 2.124, "Bader_charge_e": -0.42}]}, "end_over_the_start_eV": {"r²SCAN": 0.37, "HSE06": 0.4, "DD-PBE0": 0.39, "HISS": 0.4}, "barrier_eV": {"r²SCAN": 0.66, "HSE06": 0.64, "DD-PBE0": 0.64, "HISS": 0.64}, "barrier's_range_across_methods": {"eV": 0.02, "percent_of_their_mean": 4}, "zero-point_change_eV": 0.01, "rates": {"100 °C": {"prefactor_THz": 3.7, "log10_of_the_rate_per_second": {"r²SCAN": 3.7, "HSE06": 4.0, "DD-PBE0": 3.9, "HISS": 3.9}, "range_in_decades": 0.3, "H's_rate_over_D's": 1.0}, "250 °C": {"prefactor_THz": 4.3, "log10_of_the_rate_per_second": {"r²SCAN": 6.3, "HSE06": 6.5, "DD-PBE0": 6.5, "HISS": 6.5}, "range_in_decades": 0.2, "H's_rate_over_D's": 1.0}, "400 °C": {"prefactor_THz": 4.7, "log10_of_the_rate_per_second": {"r²SCAN": 7.7, "HSE06": 7.9, "DD-PBE0": 7.9, "HISS": 7.9}, "range_in_decades": 0.2, "H's_rate_over_D's": 1.0}}}, {"hop": "H moves among the metals", "saddles_on_the_way": 1, "H_moves_Å": [2.5, 0.44], "film's_change": {"furthest_move": "O by 1.35 Å", "move_over_0.5_Å": "1 O", "bonds_broken": "1 Zn–O", "bonds_made": "1 In–O"}, "saddle": {"its_unstable_mode_moves_most": "H", "hydrogen": [{"nearest_O_Å": 2.137, "its_metals": "In at 1.84 Å (5 O), Zn at 2.22 Å (4 O)", "other_H_Å": 3.987, "Bader_charge_e": -0.38}, {"nearest_O_Å": 2.788, "its_metals": "Zn at 1.70 Å (4 O), In at 2.10 Å (4 O)", "other_H_Å": 3.987, "Bader_charge_e": -0.47}], "atoms_within_3.5_Å_of_the_moving_H_xyz": "H 0.00 0.00 0.00; In 1.34 -0.99 0.79; O -1.16 0.50 -1.72; Zn -0.66 2.08 -0.40; O 0.16 -0.36 2.43; In 0.89 0.22 -2.35; O 2.38 -0.05 -0.89; O 1.15 2.59 0.50; O 0.34 -2.86 -0.02; O -2.60 -0.09 1.45; In -3.07 0.24 -0.57; In -1.48 -1.56 2.51; O -2.57 2.28 0.18; O 2.71 0.36 2.13", "imaginary_wavenumber_cm⁻¹": 213}, "end": {"hydrogen_is": "two H on metals", "hydrogen": [{"nearest_O_Å": 2.375, "its_metals": "Zn at 1.63 Å (3 O), In at 1.88 Å (4 O)", "other_H_Å": 4.472, "Bader_charge_e": -0.41}, {"nearest_O_Å": 2.783, "its_metals": "Zn at 1.63 Å (3 O), In at 2.18 Å (5 O)", "other_H_Å": 4.472, "Bader_charge_e": -0.46}]}, "end_over_the_start_eV": {"r²SCAN": 0.21, "HSE06": 0.38, "DD-PBE0": 0.37, "HISS": 0.49}, "barrier_eV": {"r²SCAN": 0.8, "HSE06": 0.91, "DD-PBE0": 0.91, "HISS": 1.07}, "barrier's_range_across_methods": {"eV": 0.27, "percent_of_their_mean": 30}, "zero-point_change_eV": -0.07, "rates": {"100 °C": {"prefactor_THz": 94.0, "log10_of_the_rate_per_second": {"HSE06": 1.6, "DD-PBE0": 1.6, "HISS": -0.5}, "range_in_decades": 2.2, "H's_rate_over_D's": 1.4}, "250 °C": {"prefactor_THz": 70.0, "log10_of_the_rate_per_second": {"HSE06": 5.0, "DD-PBE0": 5.0, "HISS": 3.5}, "range_in_decades": 1.6, "H's_rate_over_D's": 1.3}, "400 °C": {"prefactor_THz": 61.0, "log10_of_the_rate_per_second": {"HSE06": 6.9, "DD-PBE0": 6.9, "HISS": 5.7}, "range_in_decades": 1.2, "H's_rate_over_D's": 1.3}}, "notes": ["At the saddle, in r²SCAN, the highest filled level lies over the conduction edge or within 0.3 eV of it, so in a larger cell the band may take its electrons."]}], "notes": ["At the start, relaxing in HSE06 led to another structure, with a move of 0.6 Å, so that has no value."]}], "note_on_the_runs": "A run of rough relaxations has up to four, with the time of all and the steps of the longest.", "run_times": ["rough r²SCAN relaxations of a search, in our DFT code, 16 runs (175 atoms): 461 to 1,358 s each on 4 vCPUs (AMD EPYC).", "rough r²SCAN bands, with their saddles and descents, in our DFT code, 17 runs (175 atoms): 155 to 5,501 s each on 8 vCPUs (AMD EPYC, Intel Xeon).", "rough r²SCAN bands, with their saddles and descents, in our DFT code, 10 runs (175 atoms): 1,255 to 6,757 s each on 4 vCPUs (AMD EPYC, Intel Xeon).", "r²SCAN saddle search and single point, in our DFT code, 4 runs (175 atoms): 257 to 503 s each on 8 vCPUs (AMD EPYC, Intel Xeon).", "single points in HSE06, DD-PBE0, HISS, with the search for lower states, in our DFT code, 6 runs (175 atoms): 44 to 129 s each on one H100.", "HSE06 saddle search and single point, in our DFT code, 3 runs (175 atoms): 34 to 45 s each on one H100.", "r²SCAN relaxation and single point, in our DFT code, 3 runs (175 atoms): 194 to 223 s each on 8 vCPUs (AMD EPYC).", "HSE06 relaxation and single point, in our DFT code, 3 runs (175 atoms): 23 to 29 s each on one H100.", "the whole cell's rough r²SCAN force constants, by finite differences, in our DFT code, 5 runs (175 atoms): 220 to 277 s each on one H100.", "single points in r²SCAN, HSE06, DD-PBE0, HISS, with the search for lower states, in our DFT code, 2 runs (175 atoms): 42 to 43 s each on one H100."]}